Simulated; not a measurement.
{"series": "Thermal ALD on η₂-CuAl(001) from Cu(P(CH3)3)Cp", "what_changes": "the co-reactant", "about": "These values are gathered from the members' own records, and the series may have further members that aren't given here. A pair of members is compared in the methods that have both. The methods disagree on it if two put it in opposite orders, each by more than any stated margin, and it's otherwise too close to tell if one is within that margin. Signs are counted likewise. A percentage is null where the mean size is within the margin. Agreement between methods doesn't show that they're right.", "quantities": [{"quantity": "the lowest temperature at which the film grows, limited or not, in K", "methods_and_checks": ["Our own mean-field simulations of thermal ALD on one face of the film, every 25 °C from 50 to 650 °C, with rate constants from plane-wave DFT: rev-vdW-DF2's structures and vibrations, and each functional's single points. Doses are 10 Pa of the precursor for 2 s and 100 Pa of each co-reactant for 10 s. optB88-vdW is close kin to rev-vdW-DF2, and RPBE has no dispersion, which can give a molecule a false barrier to landing. The model has only the film's own surface and buries free carbon only where a quantity says so, so it can miss the decomposition that ends a real window. It assumes that by-products never return, so that an uphill cycle can run, that a dose of Si or B limits itself, and that just one layer of a compound film can react in a cycle, and mixes freely. It also assumes that H and a co-reactant's own species don't crowd the precursor's, though in DFT's layers they do. Many windows rest on that, so a note gives rev-vdW-DF2's value with shared crowding where it differs. Each cycle has its own list of steps, whose choice can change a carbon-bearing precursor's growth hundreds of times, and decide whether there is any. A full layer can jam, since a step's products need their whole size in it, which can give a false lack of growth. Growth can be very sensitive to those sizes: making one residue 7% smaller cut one cycle's a hundredfold, and giving fragments that differ only in H their own sizes, in place of one, moved some onsets by over 200 K, in several functionals alike. Growth counts as the film's where it's near its composition, the precursor doesn't go on depositing with its residues, and no one foreign solid stays favoured, with over one atom a nm² of its foreign elements on the face, through all the doses (in unlimited growth, the precursor's) of the last cycle, or of most of the last ones where they swing. One usually is after some dose, so a real film may be impure. Growth doesn't count as self-limited where a longer dose of the precursor, or of a co-reactant with Al or Zn, was found to raise the deposit steeply, to several layers. All four functionals put every checked deposition from a halide, a carbonyl or RuO4 too far uphill, by about half of its enthalpy's mean size, so a lack of growth, or etching, may be false even where they agree. This model missed our pass mark against published processes (70% of each outcome right, and temperatures within 50 K, better than guessing their median and 75% in order). So did an earlier version, whose cases guided its changes. It ran at its own doses, on flat faces, and is fitted to no case, but wasn't built blind to any. Growth counted, self-limited or not, at any temperature that the paper tried, unless one foreign solid stayed favoured. The figures are rev-vdW-DF2's. Its new cases are too few for a pass. Of 6 processes that grew the metal, it grew it in 3, but all of those are just old cases with one more dose. In 6 that grew an oxide or a nitride, it grew no metal, but nothing else either. For 7 precursors, its temperatures of decomposition were a mean 219 K from the published ones (42% of the absolute temperature; +162 K with its sign), or 120 K (23%; +40 K) if their carbon can become graphite, against 85 K for guessing their median. Many of the published ones are only upper bounds, and one is disputed. On the old cases, which are no test of the changes, it grew the metal in 19 of the 24 that did (RPBE in 4, and rev-vdW-DF2 in 2 if every adsorbate crowds every other), and wrongly in 3 of the 11 that didn't. It was off by 78 K (16%; +58 K) in 18 lowest reported temperatures of growth, against 47 K for guessing, and by 267 K (50%; +255 K) in 8 of decomposition, or 126 K (24%; +37 K) with graphite, against 86 K. Temperatures outside 50 to 650 °C count as those ends, and without graphite 9 of the 15 precursors didn't decompose below 650 °C. Most of the processes that grew the metal burn the ligands of Ru, Rh or Ir, and none confirms the model's growth from a chloride, or of a silicide or an aluminide. The model also missed our pass mark on published processes for Co, Cu, Ni, Pt, W and four nitrides, with no silicide or aluminide among them. They were listed beforehand, but the model was then changed after runs on closely related cycles, and a few weren't calculated. In rev-vdW-DF2 it grew the metal in 13 of 15 that did (7 if every adsorbate crowds every other, and 4 in RPBE), though two of those were only a Cu precursor's own decomposition. The count stayed at 13 until more of nitrogen's steps were added, which made it 14, but that came after these results had been seen, so the gain is no test. It grew the metal in just 2 of 12 more that had been set aside as poorer tests. It grew a conducting nitride in 2 of 10 that did, and only from 450 °C. Of 28 that gave an oxide, another nitride or nothing, it wrongly grew the conductor in 11 (4 with that crowding), and nothing in 14. With O₂ or O₃ as the only co-reactant, all 12 processes of Co, Cu, Ni and W really gave oxides, but it gave the metal in 7. It was off by a mean 122 K (23% of the absolute temperature; +89 K with its sign) in 11 lowest reported temperatures of growth, most of all on the nitrides, against 79 K for guessing their median. In 11 temperatures of decomposition, many only bounds and none on Cu or Ni, it was off by 264 K (51%; +264 K), or 135 K (26%; +84 K) with graphite, against 66 K. Those figures count as 650 °C the 2 that didn't grow below that, and the 7 that didn't decompose (1 with graphite)."], "members": [{"member": "Al(C2H5)3", "note": "None up to 923 K in rev-vdW-DF2, r²SCAN+rVV10, optB88-vdW and RPBE. The cycles already deposit from 598 K in rev-vdW-DF2 (solid C), 598 K in r²SCAN+rVV10 (solid C), 673 K in optB88-vdW (solid C) and 598 K in RPBE (solid C), and only the favouring of that solid keeps this from counting. How much of it would form wasn't calculated. As the precursor lands, a ligand already lets go of much of its hold on the metal, so its binding includes that, and its first barriers aren't those of the whole molecule. Whether a search finds such a form is partly chance, and can make similar precursors' binding differ by over 2 eV. The precursor's carbon has no sink in the model's main runs, so any that stays shuts the face, and limits the growth by assumption. A lack of deposition by the precursor alone, or a window's upper end, is therefore no sign that it's stable. In the other limit, if its carbon can also become graphite with no barrier, which may be too easy, the precursor alone first goes on depositing at 475 °C in rev-vdW-DF2. Only bare C atoms and chains become graphite, so any other fragments can jam the face, and delay that by over 100 K. At 300 to 400 °C in optB88-vdW the cycles don't settle, but swing, and their mean is given. Such swings need the model's uniform layer, and may not be real. In rev-vdW-DF2 at 325 to 400 °C a dose converts or removes nearly all of the main solid in the one layer within reach, so with a deeper reach it might go on."}, {"member": "Al(CH3)2Cl and then H2", "note": "None up to 923 K in r²SCAN+rVV10 and optB88-vdW. With shared crowding, none. The cycles already deposit from 598 K in r²SCAN+rVV10 (solid C) and 623 K in RPBE (solid C), and only the favouring of that solid keeps this from counting. How much of it would form wasn't calculated. As the precursor lands, a ligand already lets go of much of its hold on the metal, so its binding includes that, and its first barriers aren't those of the whole molecule. Whether a search finds such a form is partly chance, and can make similar precursors' binding differ by over 2 eV. The precursor's carbon has no sink in the model's main runs, so any that stays shuts the face, and limits the growth by assumption. A lack of deposition by the precursor alone, or a window's upper end, is therefore no sign that it's stable. In the other limit, if its carbon can also become graphite with no barrier, which may be too easy, the precursor alone first goes on depositing at 475 °C in rev-vdW-DF2. Only bare C atoms and chains become graphite, so any other fragments can jam the face, and delay that by over 100 K. At 325 to 350 °C in RPBE the cycles don't settle, but swing, and their mean is given. Such swings need the model's uniform layer, and may not be real. In rev-vdW-DF2 at 300 to 400 °C a dose converts or removes nearly all of the main solid in the one layer within reach, so with a deeper reach it might go on. Near or below the simulated amounts of CH3* and Cl*, DFT's layers rebuild the face or react, so their saturation is unsure, and a real face may go on reacting.", "rev-vdW-DF2": 848.0, "RPBE": 698.0}, {"member": "Al(CH3)3", "note": "None up to 923 K in rev-vdW-DF2, r²SCAN+rVV10, optB88-vdW and RPBE. The cycles already deposit from 573 K in r²SCAN+rVV10 (solid C) and 623 K in RPBE (solid C), and only the favouring of that solid keeps this from counting. How much of it would form wasn't calculated. As the precursor lands, a ligand already lets go of much of its hold on the metal, so its binding includes that, and its first barriers aren't those of the whole molecule. Whether a search finds such a form is partly chance, and can make similar precursors' binding differ by over 2 eV. The precursor's carbon has no sink in the model's main runs, so any that stays shuts the face, and limits the growth by assumption. A lack of deposition by the precursor alone, or a window's upper end, is therefore no sign that it's stable. In the other limit, if its carbon can also become graphite with no barrier, which may be too easy, the precursor alone first goes on depositing at 475 °C in rev-vdW-DF2. Only bare C atoms and chains become graphite, so any other fragments can jam the face, and delay that by over 100 K. Near or below the simulated amounts of CH3*, DFT's layers rebuild the face or react, so their saturation is unsure, and a real face may go on reacting."}, {"member": "Al(CH3)3 and then H2", "note": "None up to 923 K in rev-vdW-DF2, r²SCAN+rVV10, optB88-vdW and RPBE. The cycles already deposit from 673 K in rev-vdW-DF2 (solid C), 598 K in r²SCAN+rVV10 (solid C), 673 K in optB88-vdW (solid C) and 623 K in RPBE (solid C), and only the favouring of that solid keeps this from counting. How much of it would form wasn't calculated. As the precursor lands, a ligand already lets go of much of its hold on the metal, so its binding includes that, and its first barriers aren't those of the whole molecule. Whether a search finds such a form is partly chance, and can make similar precursors' binding differ by over 2 eV. The precursor's carbon has no sink in the model's main runs, so any that stays shuts the face, and limits the growth by assumption. A lack of deposition by the precursor alone, or a window's upper end, is therefore no sign that it's stable. In the other limit, if its carbon can also become graphite with no barrier, which may be too easy, the precursor alone first goes on depositing at 475 °C in rev-vdW-DF2. Only bare C atoms and chains become graphite, so any other fragments can jam the face, and delay that by over 100 K. At 325 to 350 °C in RPBE the cycles don't settle, but swing, and their mean is given. Such swings need the model's uniform layer, and may not be real. In rev-vdW-DF2 at 300 to 400 °C a dose converts or removes nearly all of the main solid in the one layer within reach, so with a deeper reach it might go on. Near or below the simulated amounts of CH3*, DFT's layers rebuild the face or react, so their saturation is unsure, and a real face may go on reacting."}, {"member": "Al(CH3CH(CH2)CH3)3", "note": "None up to 923 K in rev-vdW-DF2 and RPBE. As the precursor lands, a ligand already lets go of much of its hold on the metal, so its binding includes that, and its first barriers aren't those of the whole molecule. Whether a search finds such a form is partly chance, and can make similar precursors' binding differ by over 2 eV. The precursor's carbon has no sink in the model's main runs, so any that stays shuts the face, and limits the growth by assumption. A lack of deposition by the precursor alone, or a window's upper end, is therefore no sign that it's stable. In the other limit, if its carbon can also become graphite with no barrier, which may be too easy, the precursor alone first goes on depositing at 475 °C in rev-vdW-DF2. Only bare C atoms and chains become graphite, so any other fragments can jam the face, and delay that by over 100 K. In rev-vdW-DF2 at 50 to 400 °C a dose converts or removes nearly all of the main solid in the one layer within reach, so with a deeper reach it might go on.", "r²SCAN+rVV10": 373.0, "optB88-vdW": 348.0}, {"member": "Al(N(CH3)2)3 and then H2", "note": "None up to 923 K in rev-vdW-DF2, r²SCAN+rVV10 and optB88-vdW. Perhaps lower in RPBE. The cycles already deposit from 498 K in r²SCAN+rVV10 (solid C) and 423 K in optB88-vdW (solid C), and only the favouring of that solid keeps this from counting. How much of it would form wasn't calculated. As the precursor lands, a ligand already lets go of much of its hold on the metal, so its binding includes that, and its first barriers aren't those of the whole molecule. Whether a search finds such a form is partly chance, and can make similar precursors' binding differ by over 2 eV. The precursor's carbon has no sink in the model's main runs, so any that stays shuts the face, and limits the growth by assumption. A lack of deposition by the precursor alone, or a window's upper end, is therefore no sign that it's stable. In the other limit, if its carbon can also become graphite with no barrier, which may be too easy, the precursor alone first goes on depositing at 475 °C in rev-vdW-DF2. Only bare C atoms and chains become graphite, so any other fragments can jam the face, and delay that by over 100 K. In rev-vdW-DF2 at 125 to 400 °C a dose converts or removes nearly all of the main solid in the one layer within reach, so with a deeper reach it might go on.", "RPBE": 323.0}, {"member": "AlCl3 and then H2", "note": "None up to 923 K in rev-vdW-DF2, r²SCAN+rVV10, optB88-vdW and RPBE. As the precursor lands, a ligand already lets go of much of its hold on the metal, so its binding includes that, and its first barriers aren't those of the whole molecule. Whether a search finds such a form is partly chance, and can make similar precursors' binding differ by over 2 eV. The precursor's carbon has no sink in the model's main runs, so any that stays shuts the face, and limits the growth by assumption. A lack of deposition by the precursor alone, or a window's upper end, is therefore no sign that it's stable. In the other limit, if its carbon can also become graphite with no barrier, which may be too easy, the precursor alone first goes on depositing at 475 °C in rev-vdW-DF2. Only bare C atoms and chains become graphite, so any other fragments can jam the face, and delay that by over 100 K. Near or below the simulated amounts of Cl*, DFT's layers rebuild the face or react, so their saturation is unsure, and a real face may go on reacting."}, {"member": "AlH(CH3)2", "note": "None up to 923 K in r²SCAN+rVV10 and RPBE. With shared crowding, none. The cycles already deposit from 423 K in r²SCAN+rVV10 (solid C), and only the favouring of that solid keeps this from counting. How much of it would form wasn't calculated. As the precursor lands, a ligand already lets go of much of its hold on the metal, so its binding includes that, and its first barriers aren't those of the whole molecule. Whether a search finds such a form is partly chance, and can make similar precursors' binding differ by over 2 eV. The precursor's carbon has no sink in the model's main runs, so any that stays shuts the face, and limits the growth by assumption. A lack of deposition by the precursor alone, or a window's upper end, is therefore no sign that it's stable. In the other limit, if its carbon can also become graphite with no barrier, which may be too easy, the precursor alone first goes on depositing at 475 °C in rev-vdW-DF2. Only bare C atoms and chains become graphite, so any other fragments can jam the face, and delay that by over 100 K. In rev-vdW-DF2 at 50 to 400 °C a dose converts or removes nearly all of the main solid in the one layer within reach, so with a deeper reach it might go on.", "rev-vdW-DF2": 348.0, "optB88-vdW": 373.0}, {"member": "AlH3(N(CH3)3)", "note": "None up to 923 K in RPBE. Perhaps lower in rev-vdW-DF2 and optB88-vdW. With shared crowding, 373 K. As the precursor lands, a ligand already lets go of much of its hold on the metal, so its binding includes that, and its first barriers aren't those of the whole molecule. Whether a search finds such a form is partly chance, and can make similar precursors' binding differ by over 2 eV. The precursor's carbon has no sink in the model's main runs, so any that stays shuts the face, and limits the growth by assumption. A lack of deposition by the precursor alone, or a window's upper end, is therefore no sign that it's stable. In the other limit, if its carbon can also become graphite with no barrier, which may be too easy, the precursor alone first goes on depositing at 475 °C in rev-vdW-DF2. Only bare C atoms and chains become graphite, so any other fragments can jam the face, and delay that by over 100 K. In rev-vdW-DF2 at 50 to 400 °C a dose converts or removes nearly all of the main solid in the one layer within reach, so with a deeper reach it might go on.", "rev-vdW-DF2": 323.0, "r²SCAN+rVV10": 398.0, "optB88-vdW": 323.0}, {"member": "AlI3 and then H2", "note": "None up to 923 K in rev-vdW-DF2, r²SCAN+rVV10, optB88-vdW and RPBE. As the precursor lands, a ligand already lets go of much of its hold on the metal, so its binding includes that, and its first barriers aren't those of the whole molecule. Whether a search finds such a form is partly chance, and can make similar precursors' binding differ by over 2 eV. The precursor's carbon has no sink in the model's main runs, so any that stays shuts the face, and limits the growth by assumption. A lack of deposition by the precursor alone, or a window's upper end, is therefore no sign that it's stable. In the other limit, if its carbon can also become graphite with no barrier, which may be too easy, the precursor alone first goes on depositing at 475 °C in rev-vdW-DF2. Only bare C atoms and chains become graphite, so any other fragments can jam the face, and delay that by over 100 K. Up to 400 °C the film is etched as CuI in only some functionals (375 to 400 °C in RPBE), so that may be their error. At 375 °C that gas's vapour pressure is about 1e-5 Pa in rev-vdW-DF2, 1e-8 Pa in r²SCAN+rVV10, 1e-5 Pa in optB88-vdW and 1e2 Pa in RPBE."}], "agreement": {"all methods but RPBE": {"on_each_member's_sign": {"agree": 3, "disagree": 0}, "on_each_pair's_order": {"agree": 0, "disagree": 0, "too_close_to_tell": 2}}, "all methods": {"on_each_member's_sign": {"agree": 4, "disagree": 0}, "on_each_pair's_order": {"agree": 0, "disagree": 0, "too_close_to_tell": 2}}, "optB88-vdW against rev-vdW-DF2": {"on_each_member's_sign": {"agree": 2, "disagree": 0}, "on_each_pair's_order": {"agree": 0, "disagree": 0, "too_close_to_tell": 1}, "mean_difference": 12.5, "mean_absolute_difference_as_percent_of_the_mean_size": 3.7, "mean_absolute_difference_in_changes_between_members_as_percent_of_their_mean_size": null}}}, {"quantity": "the width of the film's window of self-limited growth up to 400 °C, in K (25 for each temperature in it)", "methods_and_checks": ["Our own mean-field simulations of thermal ALD on one face of the film, every 25 °C from 50 to 650 °C, with rate constants from plane-wave DFT: rev-vdW-DF2's structures and vibrations, and each functional's single points. Doses are 10 Pa of the precursor for 2 s and 100 Pa of each co-reactant for 10 s. optB88-vdW is close kin to rev-vdW-DF2, and RPBE has no dispersion, which can give a molecule a false barrier to landing. The model has only the film's own surface and buries free carbon only where a quantity says so, so it can miss the decomposition that ends a real window. It assumes that by-products never return, so that an uphill cycle can run, that a dose of Si or B limits itself, and that just one layer of a compound film can react in a cycle, and mixes freely. It also assumes that H and a co-reactant's own species don't crowd the precursor's, though in DFT's layers they do. Many windows rest on that, so a note gives rev-vdW-DF2's value with shared crowding where it differs. Each cycle has its own list of steps, whose choice can change a carbon-bearing precursor's growth hundreds of times, and decide whether there is any. A full layer can jam, since a step's products need their whole size in it, which can give a false lack of growth. Growth can be very sensitive to those sizes: making one residue 7% smaller cut one cycle's a hundredfold, and giving fragments that differ only in H their own sizes, in place of one, moved some onsets by over 200 K, in several functionals alike. Growth counts as the film's where it's near its composition, the precursor doesn't go on depositing with its residues, and no one foreign solid stays favoured, with over one atom a nm² of its foreign elements on the face, through all the doses (in unlimited growth, the precursor's) of the last cycle, or of most of the last ones where they swing. One usually is after some dose, so a real film may be impure. Growth doesn't count as self-limited where a longer dose of the precursor, or of a co-reactant with Al or Zn, was found to raise the deposit steeply, to several layers. All four functionals put every checked deposition from a halide, a carbonyl or RuO4 too far uphill, by about half of its enthalpy's mean size, so a lack of growth, or etching, may be false even where they agree. This model missed our pass mark against published processes (70% of each outcome right, and temperatures within 50 K, better than guessing their median and 75% in order). So did an earlier version, whose cases guided its changes. It ran at its own doses, on flat faces, and is fitted to no case, but wasn't built blind to any. Growth counted, self-limited or not, at any temperature that the paper tried, unless one foreign solid stayed favoured. The figures are rev-vdW-DF2's. Its new cases are too few for a pass. Of 6 processes that grew the metal, it grew it in 3, but all of those are just old cases with one more dose. In 6 that grew an oxide or a nitride, it grew no metal, but nothing else either. For 7 precursors, its temperatures of decomposition were a mean 219 K from the published ones (42% of the absolute temperature; +162 K with its sign), or 120 K (23%; +40 K) if their carbon can become graphite, against 85 K for guessing their median. Many of the published ones are only upper bounds, and one is disputed. On the old cases, which are no test of the changes, it grew the metal in 19 of the 24 that did (RPBE in 4, and rev-vdW-DF2 in 2 if every adsorbate crowds every other), and wrongly in 3 of the 11 that didn't. It was off by 78 K (16%; +58 K) in 18 lowest reported temperatures of growth, against 47 K for guessing, and by 267 K (50%; +255 K) in 8 of decomposition, or 126 K (24%; +37 K) with graphite, against 86 K. Temperatures outside 50 to 650 °C count as those ends, and without graphite 9 of the 15 precursors didn't decompose below 650 °C. Most of the processes that grew the metal burn the ligands of Ru, Rh or Ir, and none confirms the model's growth from a chloride, or of a silicide or an aluminide. The model also missed our pass mark on published processes for Co, Cu, Ni, Pt, W and four nitrides, with no silicide or aluminide among them. They were listed beforehand, but the model was then changed after runs on closely related cycles, and a few weren't calculated. In rev-vdW-DF2 it grew the metal in 13 of 15 that did (7 if every adsorbate crowds every other, and 4 in RPBE), though two of those were only a Cu precursor's own decomposition. The count stayed at 13 until more of nitrogen's steps were added, which made it 14, but that came after these results had been seen, so the gain is no test. It grew the metal in just 2 of 12 more that had been set aside as poorer tests. It grew a conducting nitride in 2 of 10 that did, and only from 450 °C. Of 28 that gave an oxide, another nitride or nothing, it wrongly grew the conductor in 11 (4 with that crowding), and nothing in 14. With O₂ or O₃ as the only co-reactant, all 12 processes of Co, Cu, Ni and W really gave oxides, but it gave the metal in 7. It was off by a mean 122 K (23% of the absolute temperature; +89 K with its sign) in 11 lowest reported temperatures of growth, most of all on the nitrides, against 79 K for guessing their median. In 11 temperatures of decomposition, many only bounds and none on Cu or Ni, it was off by 264 K (51%; +264 K), or 135 K (26%; +84 K) with graphite, against 66 K. Those figures count as 650 °C the 2 that didn't grow below that, and the 7 that didn't decompose (1 with graphite)."], "members": [{"member": "Al(C2H5)3", "note": "As the precursor lands, a ligand already lets go of much of its hold on the metal, so its binding includes that, and its first barriers aren't those of the whole molecule. Whether a search finds such a form is partly chance, and can make similar precursors' binding differ by over 2 eV. The precursor's carbon has no sink in the model's main runs, so any that stays shuts the face, and limits the growth by assumption. A lack of deposition by the precursor alone, or a window's upper end, is therefore no sign that it's stable. In the other limit, if its carbon can also become graphite with no barrier, which may be too easy, the precursor alone first goes on depositing at 475 °C in rev-vdW-DF2. Only bare C atoms and chains become graphite, so any other fragments can jam the face, and delay that by over 100 K. At 300 to 400 °C in optB88-vdW the cycles don't settle, but swing, and their mean is given. Such swings need the model's uniform layer, and may not be real. In rev-vdW-DF2 at 325 to 400 °C a dose converts or removes nearly all of the main solid in the one layer within reach, so with a deeper reach it might go on.", "rev-vdW-DF2": 0.0, "r²SCAN+rVV10": 0.0, "optB88-vdW": 0.0, "RPBE": 0.0}, {"member": "Al(CH3)2Cl and then H2", "note": "As the precursor lands, a ligand already lets go of much of its hold on the metal, so its binding includes that, and its first barriers aren't those of the whole molecule. Whether a search finds such a form is partly chance, and can make similar precursors' binding differ by over 2 eV. The precursor's carbon has no sink in the model's main runs, so any that stays shuts the face, and limits the growth by assumption. A lack of deposition by the precursor alone, or a window's upper end, is therefore no sign that it's stable. In the other limit, if its carbon can also become graphite with no barrier, which may be too easy, the precursor alone first goes on depositing at 475 °C in rev-vdW-DF2. Only bare C atoms and chains become graphite, so any other fragments can jam the face, and delay that by over 100 K. At 325 to 350 °C in RPBE the cycles don't settle, but swing, and their mean is given. Such swings need the model's uniform layer, and may not be real. In rev-vdW-DF2 at 300 to 400 °C a dose converts or removes nearly all of the main solid in the one layer within reach, so with a deeper reach it might go on. Near or below the simulated amounts of CH3* and Cl*, DFT's layers rebuild the face or react, so their saturation is unsure, and a real face may go on reacting.", "rev-vdW-DF2": 0.0, "r²SCAN+rVV10": 0.0, "optB88-vdW": 0.0, "RPBE": 0.0}, {"member": "Al(CH3)3", "note": "As the precursor lands, a ligand already lets go of much of its hold on the metal, so its binding includes that, and its first barriers aren't those of the whole molecule. Whether a search finds such a form is partly chance, and can make similar precursors' binding differ by over 2 eV. The precursor's carbon has no sink in the model's main runs, so any that stays shuts the face, and limits the growth by assumption. A lack of deposition by the precursor alone, or a window's upper end, is therefore no sign that it's stable. In the other limit, if its carbon can also become graphite with no barrier, which may be too easy, the precursor alone first goes on depositing at 475 °C in rev-vdW-DF2. Only bare C atoms and chains become graphite, so any other fragments can jam the face, and delay that by over 100 K. Near or below the simulated amounts of CH3*, DFT's layers rebuild the face or react, so their saturation is unsure, and a real face may go on reacting.", "rev-vdW-DF2": 0.0, "r²SCAN+rVV10": 0.0, "optB88-vdW": 0.0, "RPBE": 0.0}, {"member": "Al(CH3)3 and then H2", "note": "As the precursor lands, a ligand already lets go of much of its hold on the metal, so its binding includes that, and its first barriers aren't those of the whole molecule. Whether a search finds such a form is partly chance, and can make similar precursors' binding differ by over 2 eV. The precursor's carbon has no sink in the model's main runs, so any that stays shuts the face, and limits the growth by assumption. A lack of deposition by the precursor alone, or a window's upper end, is therefore no sign that it's stable. In the other limit, if its carbon can also become graphite with no barrier, which may be too easy, the precursor alone first goes on depositing at 475 °C in rev-vdW-DF2. Only bare C atoms and chains become graphite, so any other fragments can jam the face, and delay that by over 100 K. At 325 to 350 °C in RPBE the cycles don't settle, but swing, and their mean is given. Such swings need the model's uniform layer, and may not be real. In rev-vdW-DF2 at 300 to 400 °C a dose converts or removes nearly all of the main solid in the one layer within reach, so with a deeper reach it might go on. Near or below the simulated amounts of CH3*, DFT's layers rebuild the face or react, so their saturation is unsure, and a real face may go on reacting.", "rev-vdW-DF2": 0.0, "r²SCAN+rVV10": 0.0, "optB88-vdW": 0.0, "RPBE": 0.0}, {"member": "Al(CH3CH(CH2)CH3)3", "note": "As the precursor lands, a ligand already lets go of much of its hold on the metal, so its binding includes that, and its first barriers aren't those of the whole molecule. Whether a search finds such a form is partly chance, and can make similar precursors' binding differ by over 2 eV. The precursor's carbon has no sink in the model's main runs, so any that stays shuts the face, and limits the growth by assumption. A lack of deposition by the precursor alone, or a window's upper end, is therefore no sign that it's stable. In the other limit, if its carbon can also become graphite with no barrier, which may be too easy, the precursor alone first goes on depositing at 475 °C in rev-vdW-DF2. Only bare C atoms and chains become graphite, so any other fragments can jam the face, and delay that by over 100 K. In rev-vdW-DF2 at 50 to 400 °C a dose converts or removes nearly all of the main solid in the one layer within reach, so with a deeper reach it might go on.", "rev-vdW-DF2": 0.0, "r²SCAN+rVV10": 0.0, "optB88-vdW": 0.0, "RPBE": 0.0}, {"member": "Al(N(CH3)2)3 and then H2", "note": "As the precursor lands, a ligand already lets go of much of its hold on the metal, so its binding includes that, and its first barriers aren't those of the whole molecule. Whether a search finds such a form is partly chance, and can make similar precursors' binding differ by over 2 eV. The precursor's carbon has no sink in the model's main runs, so any that stays shuts the face, and limits the growth by assumption. A lack of deposition by the precursor alone, or a window's upper end, is therefore no sign that it's stable. In the other limit, if its carbon can also become graphite with no barrier, which may be too easy, the precursor alone first goes on depositing at 475 °C in rev-vdW-DF2. Only bare C atoms and chains become graphite, so any other fragments can jam the face, and delay that by over 100 K. In rev-vdW-DF2 at 125 to 400 °C a dose converts or removes nearly all of the main solid in the one layer within reach, so with a deeper reach it might go on.", "rev-vdW-DF2": 0.0, "r²SCAN+rVV10": 0.0, "optB88-vdW": 0.0}, {"member": "AlCl3 and then H2", "note": "As the precursor lands, a ligand already lets go of much of its hold on the metal, so its binding includes that, and its first barriers aren't those of the whole molecule. Whether a search finds such a form is partly chance, and can make similar precursors' binding differ by over 2 eV. The precursor's carbon has no sink in the model's main runs, so any that stays shuts the face, and limits the growth by assumption. A lack of deposition by the precursor alone, or a window's upper end, is therefore no sign that it's stable. In the other limit, if its carbon can also become graphite with no barrier, which may be too easy, the precursor alone first goes on depositing at 475 °C in rev-vdW-DF2. Only bare C atoms and chains become graphite, so any other fragments can jam the face, and delay that by over 100 K. Near or below the simulated amounts of Cl*, DFT's layers rebuild the face or react, so their saturation is unsure, and a real face may go on reacting.", "rev-vdW-DF2": 0.0, "r²SCAN+rVV10": 0.0, "optB88-vdW": 0.0, "RPBE": 0.0}, {"member": "AlH(CH3)2", "note": "As the precursor lands, a ligand already lets go of much of its hold on the metal, so its binding includes that, and its first barriers aren't those of the whole molecule. Whether a search finds such a form is partly chance, and can make similar precursors' binding differ by over 2 eV. The precursor's carbon has no sink in the model's main runs, so any that stays shuts the face, and limits the growth by assumption. A lack of deposition by the precursor alone, or a window's upper end, is therefore no sign that it's stable. In the other limit, if its carbon can also become graphite with no barrier, which may be too easy, the precursor alone first goes on depositing at 475 °C in rev-vdW-DF2. Only bare C atoms and chains become graphite, so any other fragments can jam the face, and delay that by over 100 K. In rev-vdW-DF2 at 50 to 400 °C a dose converts or removes nearly all of the main solid in the one layer within reach, so with a deeper reach it might go on.", "rev-vdW-DF2": 0.0, "r²SCAN+rVV10": 0.0, "optB88-vdW": 0.0, "RPBE": 0.0}, {"member": "AlH3(N(CH3)3)", "note": "As the precursor lands, a ligand already lets go of much of its hold on the metal, so its binding includes that, and its first barriers aren't those of the whole molecule. Whether a search finds such a form is partly chance, and can make similar precursors' binding differ by over 2 eV. The precursor's carbon has no sink in the model's main runs, so any that stays shuts the face, and limits the growth by assumption. A lack of deposition by the precursor alone, or a window's upper end, is therefore no sign that it's stable. In the other limit, if its carbon can also become graphite with no barrier, which may be too easy, the precursor alone first goes on depositing at 475 °C in rev-vdW-DF2. Only bare C atoms and chains become graphite, so any other fragments can jam the face, and delay that by over 100 K. In rev-vdW-DF2 at 50 to 400 °C a dose converts or removes nearly all of the main solid in the one layer within reach, so with a deeper reach it might go on.", "rev-vdW-DF2": 0.0, "r²SCAN+rVV10": 0.0, "optB88-vdW": 0.0, "RPBE": 0.0}, {"member": "AlI3 and then H2", "note": "As the precursor lands, a ligand already lets go of much of its hold on the metal, so its binding includes that, and its first barriers aren't those of the whole molecule. Whether a search finds such a form is partly chance, and can make similar precursors' binding differ by over 2 eV. The precursor's carbon has no sink in the model's main runs, so any that stays shuts the face, and limits the growth by assumption. A lack of deposition by the precursor alone, or a window's upper end, is therefore no sign that it's stable. In the other limit, if its carbon can also become graphite with no barrier, which may be too easy, the precursor alone first goes on depositing at 475 °C in rev-vdW-DF2. Only bare C atoms and chains become graphite, so any other fragments can jam the face, and delay that by over 100 K. Up to 400 °C the film is etched as CuI in only some functionals (375 to 400 °C in RPBE), so that may be their error. At 375 °C that gas's vapour pressure is about 1e-5 Pa in rev-vdW-DF2, 1e-8 Pa in r²SCAN+rVV10, 1e-5 Pa in optB88-vdW and 1e2 Pa in RPBE.", "rev-vdW-DF2": 0.0, "r²SCAN+rVV10": 0.0, "optB88-vdW": 0.0, "RPBE": 0.0}]}]}